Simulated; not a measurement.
{"series": "Thermal ALD from [Cu(iPr-amd)]2 and Al(C2H5)3", "what_changes": "the film or its face", "about": "These values are gathered from the members' own records, and the series may have further members that aren't given here. A pair of members is compared in the methods that have both. The methods disagree on it if two put it in opposite orders, each by more than any stated margin, and it's otherwise too close to tell if one is within that margin. Signs are counted likewise. A percentage is null where the mean size is within the margin. Agreement between methods doesn't show that they're right.", "quantities": [{"quantity": "the lowest temperature at which the precursor by itself goes on depositing its metal, or a carbide, nitride, oxide or phosphide of it, in K", "methods_and_checks": ["Our own mean-field simulations of thermal ALD on one face of the film, every 25 °C from 50 to 650 °C, with rate constants from plane-wave DFT: rev-vdW-DF2's structures and vibrations, and each functional's single points. Doses are 10 Pa of the precursor for 2 s and 100 Pa of each co-reactant for 10 s. optB88-vdW is close kin to rev-vdW-DF2, and RPBE has no dispersion, which can give a molecule a false barrier to landing. The model has only the film's own surface and buries free carbon only where a quantity says so, so it can miss the decomposition that ends a real window. It assumes that by-products never return, so that an uphill cycle can run, that a dose of Si or B limits itself, and that just one layer of a compound film can react in a cycle, and mixes freely. It also assumes that H and a co-reactant's own species don't crowd the precursor's, though in DFT's layers they do. Many windows rest on that, so a note gives rev-vdW-DF2's value with shared crowding where it differs. Each cycle has its own list of steps, whose choice can change a carbon-bearing precursor's growth hundreds of times, and decide whether there is any. A full layer can jam, since a step's products need their whole size in it, which can give a false lack of growth. Growth can be very sensitive to those sizes: making one residue 7% smaller cut one cycle's a hundredfold, and giving fragments that differ only in H their own sizes, in place of one, moved some onsets by over 200 K, in several functionals alike. Growth counts as the film's where it's near its composition, the precursor doesn't go on depositing with its residues, and no one foreign solid stays favoured, with over one atom a nm² of its foreign elements on the face, through all the doses (in unlimited growth, the precursor's) of the last cycle, or of most of the last ones where they swing. One usually is after some dose, so a real film may be impure. Growth doesn't count as self-limited where a longer dose of the precursor, or of a co-reactant with Al or Zn, was found to raise the deposit steeply, to several layers. All four functionals put every checked deposition from a halide, a carbonyl or RuO4 too far uphill, by about half of its enthalpy's mean size, so a lack of growth, or etching, may be false even where they agree. This model missed our pass mark against published processes (70% of each outcome right, and temperatures within 50 K, better than guessing their median and 75% in order). So did an earlier version, whose cases guided its changes. It ran at its own doses, on flat faces, and is fitted to no case, but wasn't built blind to any. Growth counted, self-limited or not, at any temperature that the paper tried, unless one foreign solid stayed favoured. The figures are rev-vdW-DF2's. Its new cases are too few for a pass. Of 6 processes that grew the metal, it grew it in 3, but all of those are just old cases with one more dose. In 6 that grew an oxide or a nitride, it grew no metal, but nothing else either. For 7 precursors, its temperatures of decomposition were a mean 219 K from the published ones (42% of the absolute temperature; +162 K with its sign), or 120 K (23%; +40 K) if their carbon can become graphite, against 85 K for guessing their median. Many of the published ones are only upper bounds, and one is disputed. On the old cases, which are no test of the changes, it grew the metal in 19 of the 24 that did (RPBE in 4, and rev-vdW-DF2 in 2 if every adsorbate crowds every other), and wrongly in 3 of the 11 that didn't. It was off by 78 K (16%; +58 K) in 18 lowest reported temperatures of growth, against 47 K for guessing, and by 267 K (50%; +255 K) in 8 of decomposition, or 126 K (24%; +37 K) with graphite, against 86 K. Temperatures outside 50 to 650 °C count as those ends, and without graphite 9 of the 15 precursors didn't decompose below 650 °C. Most of the processes that grew the metal burn the ligands of Ru, Rh or Ir, and none confirms the model's growth from a chloride, or of a silicide or an aluminide. The model also missed our pass mark on published processes for Co, Cu, Ni, Pt, W and four nitrides, with no silicide or aluminide among them. They were listed beforehand, but the model was then changed after runs on closely related cycles, and a few weren't calculated. In rev-vdW-DF2 it grew the metal in 13 of 15 that did (7 if every adsorbate crowds every other, and 4 in RPBE), though two of those were only a Cu precursor's own decomposition. The count stayed at 13 until more of nitrogen's steps were added, which made it 14, but that came after these results had been seen, so the gain is no test. It grew the metal in just 2 of 12 more that had been set aside as poorer tests. It grew a conducting nitride in 2 of 10 that did, and only from 450 °C. Of 28 that gave an oxide, another nitride or nothing, it wrongly grew the conductor in 11 (4 with that crowding), and nothing in 14. With O₂ or O₃ as the only co-reactant, all 12 processes of Co, Cu, Ni and W really gave oxides, but it gave the metal in 7. It was off by a mean 122 K (23% of the absolute temperature; +89 K with its sign) in 11 lowest reported temperatures of growth, most of all on the nitrides, against 79 K for guessing their median. In 11 temperatures of decomposition, many only bounds and none on Cu or Ni, it was off by 264 K (51%; +264 K), or 135 K (26%; +84 K) with graphite, against 66 K. Those figures count as 650 °C the 2 that didn't grow below that, and the 7 that didn't decompose (1 with graphite)."], "members": [{"member": "η₂-CuAl(001)", "note": "Any metal from the precursor by itself grows at this compound face's rates, though it would soon cover the face, so such growth may be false. As the precursor lands, a ligand already lets go of much of its hold on the metal, so its binding includes that, and its first barriers aren't those of the whole molecule. Whether a search finds such a form is partly chance, and can make similar precursors' binding differ by over 2 eV. The precursor's carbon has no sink in the model's main runs, so any that stays shuts the face, and limits the growth by assumption. A lack of deposition by the precursor alone, or a window's upper end, is therefore no sign that it's stable. In the other limit, if its carbon can also become graphite with no barrier, which may be too easy, the precursor alone first goes on depositing at 525 °C in rev-vdW-DF2. Only bare C atoms and chains become graphite, so any other fragments can jam the face, and delay that by over 100 K.", "rev-vdW-DF2": 823.0, "r²SCAN+rVV10": 823.0, "optB88-vdW": 848.0, "RPBE": 723.0}, {"member": "θ-CuAl₂(001)", "note": "No temperature can be given in rev-vdW-DF2, r²SCAN+rVV10, optB88-vdW and RPBE. As the precursor lands, a ligand already lets go of much of its hold on the metal, so its binding includes that, and its first barriers aren't those of the whole molecule. Whether a search finds such a form is partly chance, and can make similar precursors' binding differ by over 2 eV. The precursor's carbon has no sink in the model's main runs, so any that stays shuts the face, and limits the growth by assumption. A lack of deposition by the precursor alone, or a window's upper end, is therefore no sign that it's stable. In the other limit, if its carbon can also become graphite with no barrier, which may be too easy, the precursor alone still stops up to 650 °C in rev-vdW-DF2. Other residues, or fragments that don't reach bare C, can still shut the face, so that is no sign of stability either. Near or below the simulated amounts of N*, DFT's layers rebuild the face or react, so their saturation is unsure, and a real face may go on reacting."}, {"member": "θ-CuAl₂(101)", "note": "With shared crowding, 648 K. Any metal from the precursor by itself grows at this compound face's rates, though it would soon cover the face, so such growth may be false. As the precursor lands, a ligand already lets go of much of its hold on the metal, so its binding includes that, and its first barriers aren't those of the whole molecule. Whether a search finds such a form is partly chance, and can make similar precursors' binding differ by over 2 eV. The precursor's carbon has no sink in the model's main runs, so any that stays shuts the face, and limits the growth by assumption. A lack of deposition by the precursor alone, or a window's upper end, is therefore no sign that it's stable. In the other limit, if its carbon can also become graphite with no barrier, which may be too easy, the precursor alone first goes on depositing at 400 °C in rev-vdW-DF2. Only bare C atoms and chains become graphite, so any other fragments can jam the face, and delay that by over 100 K. Near or below the simulated amounts of Cu*, iPr-amd*, C* and N*, DFT's layers rebuild the face or react, so their saturation is unsure, and a real face may go on reacting.", "rev-vdW-DF2": 598.0, "r²SCAN+rVV10": 498.0, "optB88-vdW": 623.0, "RPBE": 523.0}], "agreement": {"margin": 25.0, "all methods but RPBE": {"on_each_member's_sign": {"agree": 2, "disagree": 0}, "on_each_pair's_order": {"agree": 1, "disagree": 0}}, "all methods": {"on_each_member's_sign": {"agree": 2, "disagree": 0}, "on_each_pair's_order": {"agree": 1, "disagree": 0}}, "r²SCAN+rVV10 against rev-vdW-DF2": {"on_each_member's_sign": {"agree": 2, "disagree": 0}, "on_each_pair's_order": {"agree": 1, "disagree": 0}, "mean_difference": -50.0, "mean_absolute_difference_as_percent_of_the_mean_size": 7.0, "mean_absolute_difference_in_changes_between_members_as_percent_of_their_mean_size": 44.4}, "optB88-vdW against rev-vdW-DF2": {"on_each_member's_sign": {"agree": 2, "disagree": 0}, "on_each_pair's_order": {"agree": 1, "disagree": 0}, "mean_difference": 25.0, "mean_absolute_difference_as_percent_of_the_mean_size": 3.5, "mean_absolute_difference_in_changes_between_members_as_percent_of_their_mean_size": 0.0}, "RPBE against rev-vdW-DF2": {"on_each_member's_sign": {"agree": 2, "disagree": 0}, "on_each_pair's_order": {"agree": 1, "disagree": 0}, "mean_difference": -87.5, "mean_absolute_difference_as_percent_of_the_mean_size": 12.3, "mean_absolute_difference_in_changes_between_members_as_percent_of_their_mean_size": 11.1}}}, {"quantity": "the lowest temperature at which one dose of the precursor by itself leaves a C atom a nm² in broken ligands, in K", "methods_and_checks": ["Our own mean-field simulations of thermal ALD on one face of the film, every 25 °C from 50 to 650 °C, with rate constants from plane-wave DFT: rev-vdW-DF2's structures and vibrations, and each functional's single points. Doses are 10 Pa of the precursor for 2 s and 100 Pa of each co-reactant for 10 s. optB88-vdW is close kin to rev-vdW-DF2, and RPBE has no dispersion, which can give a molecule a false barrier to landing. The model has only the film's own surface and buries free carbon only where a quantity says so, so it can miss the decomposition that ends a real window. It assumes that by-products never return, so that an uphill cycle can run, that a dose of Si or B limits itself, and that just one layer of a compound film can react in a cycle, and mixes freely. It also assumes that H and a co-reactant's own species don't crowd the precursor's, though in DFT's layers they do. Many windows rest on that, so a note gives rev-vdW-DF2's value with shared crowding where it differs. Each cycle has its own list of steps, whose choice can change a carbon-bearing precursor's growth hundreds of times, and decide whether there is any. A full layer can jam, since a step's products need their whole size in it, which can give a false lack of growth. Growth can be very sensitive to those sizes: making one residue 7% smaller cut one cycle's a hundredfold, and giving fragments that differ only in H their own sizes, in place of one, moved some onsets by over 200 K, in several functionals alike. Growth counts as the film's where it's near its composition, the precursor doesn't go on depositing with its residues, and no one foreign solid stays favoured, with over one atom a nm² of its foreign elements on the face, through all the doses (in unlimited growth, the precursor's) of the last cycle, or of most of the last ones where they swing. One usually is after some dose, so a real film may be impure. Growth doesn't count as self-limited where a longer dose of the precursor, or of a co-reactant with Al or Zn, was found to raise the deposit steeply, to several layers. All four functionals put every checked deposition from a halide, a carbonyl or RuO4 too far uphill, by about half of its enthalpy's mean size, so a lack of growth, or etching, may be false even where they agree. This model missed our pass mark against published processes (70% of each outcome right, and temperatures within 50 K, better than guessing their median and 75% in order). So did an earlier version, whose cases guided its changes. It ran at its own doses, on flat faces, and is fitted to no case, but wasn't built blind to any. Growth counted, self-limited or not, at any temperature that the paper tried, unless one foreign solid stayed favoured. The figures are rev-vdW-DF2's. Its new cases are too few for a pass. Of 6 processes that grew the metal, it grew it in 3, but all of those are just old cases with one more dose. In 6 that grew an oxide or a nitride, it grew no metal, but nothing else either. For 7 precursors, its temperatures of decomposition were a mean 219 K from the published ones (42% of the absolute temperature; +162 K with its sign), or 120 K (23%; +40 K) if their carbon can become graphite, against 85 K for guessing their median. Many of the published ones are only upper bounds, and one is disputed. On the old cases, which are no test of the changes, it grew the metal in 19 of the 24 that did (RPBE in 4, and rev-vdW-DF2 in 2 if every adsorbate crowds every other), and wrongly in 3 of the 11 that didn't. It was off by 78 K (16%; +58 K) in 18 lowest reported temperatures of growth, against 47 K for guessing, and by 267 K (50%; +255 K) in 8 of decomposition, or 126 K (24%; +37 K) with graphite, against 86 K. Temperatures outside 50 to 650 °C count as those ends, and without graphite 9 of the 15 precursors didn't decompose below 650 °C. Most of the processes that grew the metal burn the ligands of Ru, Rh or Ir, and none confirms the model's growth from a chloride, or of a silicide or an aluminide. The model also missed our pass mark on published processes for Co, Cu, Ni, Pt, W and four nitrides, with no silicide or aluminide among them. They were listed beforehand, but the model was then changed after runs on closely related cycles, and a few weren't calculated. In rev-vdW-DF2 it grew the metal in 13 of 15 that did (7 if every adsorbate crowds every other, and 4 in RPBE), though two of those were only a Cu precursor's own decomposition. The count stayed at 13 until more of nitrogen's steps were added, which made it 14, but that came after these results had been seen, so the gain is no test. It grew the metal in just 2 of 12 more that had been set aside as poorer tests. It grew a conducting nitride in 2 of 10 that did, and only from 450 °C. Of 28 that gave an oxide, another nitride or nothing, it wrongly grew the conductor in 11 (4 with that crowding), and nothing in 14. With O₂ or O₃ as the only co-reactant, all 12 processes of Co, Cu, Ni and W really gave oxides, but it gave the metal in 7. It was off by a mean 122 K (23% of the absolute temperature; +89 K with its sign) in 11 lowest reported temperatures of growth, most of all on the nitrides, against 79 K for guessing their median. In 11 temperatures of decomposition, many only bounds and none on Cu or Ni, it was off by 264 K (51%; +264 K), or 135 K (26%; +84 K) with graphite, against 66 K. Those figures count as 650 °C the 2 that didn't grow below that, and the 7 that didn't decompose (1 with graphite)."], "members": [{"member": "η₂-CuAl(001)", "note": "Any metal from the precursor by itself grows at this compound face's rates, though it would soon cover the face, so such growth may be false. As the precursor lands, a ligand already lets go of much of its hold on the metal, so its binding includes that, and its first barriers aren't those of the whole molecule. Whether a search finds such a form is partly chance, and can make similar precursors' binding differ by over 2 eV. The precursor's carbon has no sink in the model's main runs, so any that stays shuts the face, and limits the growth by assumption. A lack of deposition by the precursor alone, or a window's upper end, is therefore no sign that it's stable. In the other limit, if its carbon can also become graphite with no barrier, which may be too easy, the precursor alone first goes on depositing at 525 °C in rev-vdW-DF2. Only bare C atoms and chains become graphite, so any other fragments can jam the face, and delay that by over 100 K.", "rev-vdW-DF2": 373.0, "r²SCAN+rVV10": 373.0, "optB88-vdW": 348.0, "RPBE": 498.0}, {"member": "θ-CuAl₂(001)", "note": "Perhaps lower in rev-vdW-DF2, r²SCAN+rVV10, optB88-vdW and RPBE. As the precursor lands, a ligand already lets go of much of its hold on the metal, so its binding includes that, and its first barriers aren't those of the whole molecule. Whether a search finds such a form is partly chance, and can make similar precursors' binding differ by over 2 eV. The precursor's carbon has no sink in the model's main runs, so any that stays shuts the face, and limits the growth by assumption. A lack of deposition by the precursor alone, or a window's upper end, is therefore no sign that it's stable. In the other limit, if its carbon can also become graphite with no barrier, which may be too easy, the precursor alone still stops up to 650 °C in rev-vdW-DF2. Other residues, or fragments that don't reach bare C, can still shut the face, so that is no sign of stability either. Near or below the simulated amounts of N*, DFT's layers rebuild the face or react, so their saturation is unsure, and a real face may go on reacting.", "rev-vdW-DF2": 323.0, "r²SCAN+rVV10": 323.0, "optB88-vdW": 323.0, "RPBE": 323.0}, {"member": "θ-CuAl₂(101)", "note": "With shared crowding, 498 K. Any metal from the precursor by itself grows at this compound face's rates, though it would soon cover the face, so such growth may be false. As the precursor lands, a ligand already lets go of much of its hold on the metal, so its binding includes that, and its first barriers aren't those of the whole molecule. Whether a search finds such a form is partly chance, and can make similar precursors' binding differ by over 2 eV. The precursor's carbon has no sink in the model's main runs, so any that stays shuts the face, and limits the growth by assumption. A lack of deposition by the precursor alone, or a window's upper end, is therefore no sign that it's stable. In the other limit, if its carbon can also become graphite with no barrier, which may be too easy, the precursor alone first goes on depositing at 400 °C in rev-vdW-DF2. Only bare C atoms and chains become graphite, so any other fragments can jam the face, and delay that by over 100 K. Near or below the simulated amounts of Cu*, iPr-amd*, C* and N*, DFT's layers rebuild the face or react, so their saturation is unsure, and a real face may go on reacting.", "rev-vdW-DF2": 398.0, "r²SCAN+rVV10": 423.0, "optB88-vdW": 398.0, "RPBE": 448.0}], "agreement": {"margin": 25.0, "all methods but RPBE": {"on_each_member's_sign": {"agree": 3, "disagree": 0}, "on_each_pair's_order": {"agree": 1, "disagree": 0, "too_close_to_tell": 2}}, "all methods": {"on_each_member's_sign": {"agree": 3, "disagree": 0}, "on_each_pair's_order": {"agree": 1, "disagree": 1, "too_close_to_tell": 1}}, "r²SCAN+rVV10 against rev-vdW-DF2": {"on_each_member's_sign": {"agree": 3, "disagree": 0}, "on_each_pair's_order": {"agree": 2, "disagree": 0, "too_close_to_tell": 1}, "mean_difference": 8.33, "mean_absolute_difference_as_percent_of_the_mean_size": 2.3, "mean_absolute_difference_in_changes_between_members_as_percent_of_their_mean_size": 33.3}, "optB88-vdW against rev-vdW-DF2": {"on_each_member's_sign": {"agree": 3, "disagree": 0}, "on_each_pair's_order": {"agree": 1, "disagree": 0, "too_close_to_tell": 2}, "mean_difference": -8.33, "mean_absolute_difference_as_percent_of_the_mean_size": 2.3, "mean_absolute_difference_in_changes_between_members_as_percent_of_their_mean_size": 33.3}, "RPBE against rev-vdW-DF2": {"on_each_member's_sign": {"agree": 3, "disagree": 0}, "on_each_pair's_order": {"agree": 2, "disagree": 0, "too_close_to_tell": 1}, "mean_difference": 58.3, "mean_absolute_difference_as_percent_of_the_mean_size": 16.0, "mean_absolute_difference_in_changes_between_members_as_percent_of_their_mean_size": 166.7}}}, {"quantity": "the lowest temperature at which the precursor by itself goes on depositing if its carbon can also become graphite with no barrier, in K", "methods_and_checks": ["Our own mean-field simulations of thermal ALD on one face of the film, every 25 °C from 50 to 650 °C, with rate constants from plane-wave DFT: rev-vdW-DF2's structures and vibrations, and each functional's single points. Doses are 10 Pa of the precursor for 2 s and 100 Pa of each co-reactant for 10 s. optB88-vdW is close kin to rev-vdW-DF2, and RPBE has no dispersion, which can give a molecule a false barrier to landing. The model has only the film's own surface and buries free carbon only where a quantity says so, so it can miss the decomposition that ends a real window. It assumes that by-products never return, so that an uphill cycle can run, that a dose of Si or B limits itself, and that just one layer of a compound film can react in a cycle, and mixes freely. It also assumes that H and a co-reactant's own species don't crowd the precursor's, though in DFT's layers they do. Many windows rest on that, so a note gives rev-vdW-DF2's value with shared crowding where it differs. Each cycle has its own list of steps, whose choice can change a carbon-bearing precursor's growth hundreds of times, and decide whether there is any. A full layer can jam, since a step's products need their whole size in it, which can give a false lack of growth. Growth can be very sensitive to those sizes: making one residue 7% smaller cut one cycle's a hundredfold, and giving fragments that differ only in H their own sizes, in place of one, moved some onsets by over 200 K, in several functionals alike. Growth counts as the film's where it's near its composition, the precursor doesn't go on depositing with its residues, and no one foreign solid stays favoured, with over one atom a nm² of its foreign elements on the face, through all the doses (in unlimited growth, the precursor's) of the last cycle, or of most of the last ones where they swing. One usually is after some dose, so a real film may be impure. Growth doesn't count as self-limited where a longer dose of the precursor, or of a co-reactant with Al or Zn, was found to raise the deposit steeply, to several layers. All four functionals put every checked deposition from a halide, a carbonyl or RuO4 too far uphill, by about half of its enthalpy's mean size, so a lack of growth, or etching, may be false even where they agree. This model missed our pass mark against published processes (70% of each outcome right, and temperatures within 50 K, better than guessing their median and 75% in order). So did an earlier version, whose cases guided its changes. It ran at its own doses, on flat faces, and is fitted to no case, but wasn't built blind to any. Growth counted, self-limited or not, at any temperature that the paper tried, unless one foreign solid stayed favoured. The figures are rev-vdW-DF2's. Its new cases are too few for a pass. Of 6 processes that grew the metal, it grew it in 3, but all of those are just old cases with one more dose. In 6 that grew an oxide or a nitride, it grew no metal, but nothing else either. For 7 precursors, its temperatures of decomposition were a mean 219 K from the published ones (42% of the absolute temperature; +162 K with its sign), or 120 K (23%; +40 K) if their carbon can become graphite, against 85 K for guessing their median. Many of the published ones are only upper bounds, and one is disputed. On the old cases, which are no test of the changes, it grew the metal in 19 of the 24 that did (RPBE in 4, and rev-vdW-DF2 in 2 if every adsorbate crowds every other), and wrongly in 3 of the 11 that didn't. It was off by 78 K (16%; +58 K) in 18 lowest reported temperatures of growth, against 47 K for guessing, and by 267 K (50%; +255 K) in 8 of decomposition, or 126 K (24%; +37 K) with graphite, against 86 K. Temperatures outside 50 to 650 °C count as those ends, and without graphite 9 of the 15 precursors didn't decompose below 650 °C. Most of the processes that grew the metal burn the ligands of Ru, Rh or Ir, and none confirms the model's growth from a chloride, or of a silicide or an aluminide. The model also missed our pass mark on published processes for Co, Cu, Ni, Pt, W and four nitrides, with no silicide or aluminide among them. They were listed beforehand, but the model was then changed after runs on closely related cycles, and a few weren't calculated. In rev-vdW-DF2 it grew the metal in 13 of 15 that did (7 if every adsorbate crowds every other, and 4 in RPBE), though two of those were only a Cu precursor's own decomposition. The count stayed at 13 until more of nitrogen's steps were added, which made it 14, but that came after these results had been seen, so the gain is no test. It grew the metal in just 2 of 12 more that had been set aside as poorer tests. It grew a conducting nitride in 2 of 10 that did, and only from 450 °C. Of 28 that gave an oxide, another nitride or nothing, it wrongly grew the conductor in 11 (4 with that crowding), and nothing in 14. With O₂ or O₃ as the only co-reactant, all 12 processes of Co, Cu, Ni and W really gave oxides, but it gave the metal in 7. It was off by a mean 122 K (23% of the absolute temperature; +89 K with its sign) in 11 lowest reported temperatures of growth, most of all on the nitrides, against 79 K for guessing their median. In 11 temperatures of decomposition, many only bounds and none on Cu or Ni, it was off by 264 K (51%; +264 K), or 135 K (26%; +84 K) with graphite, against 66 K. Those figures count as 650 °C the 2 that didn't grow below that, and the 7 that didn't decompose (1 with graphite)."], "members": [{"member": "η₂-CuAl(001)", "note": "With shared crowding, 823 K. Any metal from the precursor by itself grows at this compound face's rates, though it would soon cover the face, so such growth may be false. As the precursor lands, a ligand already lets go of much of its hold on the metal, so its binding includes that, and its first barriers aren't those of the whole molecule. Whether a search finds such a form is partly chance, and can make similar precursors' binding differ by over 2 eV. The precursor's carbon has no sink in the model's main runs, so any that stays shuts the face, and limits the growth by assumption. A lack of deposition by the precursor alone, or a window's upper end, is therefore no sign that it's stable. In the other limit, if its carbon can also become graphite with no barrier, which may be too easy, the precursor alone first goes on depositing at 525 °C in rev-vdW-DF2. Only bare C atoms and chains become graphite, so any other fragments can jam the face, and delay that by over 100 K.", "rev-vdW-DF2": 798.0, "r²SCAN+rVV10": 823.0, "optB88-vdW": 773.0, "RPBE": 723.0}, {"member": "θ-CuAl₂(001)", "note": "No temperature can be given in rev-vdW-DF2, r²SCAN+rVV10, optB88-vdW and RPBE. As the precursor lands, a ligand already lets go of much of its hold on the metal, so its binding includes that, and its first barriers aren't those of the whole molecule. Whether a search finds such a form is partly chance, and can make similar precursors' binding differ by over 2 eV. The precursor's carbon has no sink in the model's main runs, so any that stays shuts the face, and limits the growth by assumption. A lack of deposition by the precursor alone, or a window's upper end, is therefore no sign that it's stable. In the other limit, if its carbon can also become graphite with no barrier, which may be too easy, the precursor alone still stops up to 650 °C in rev-vdW-DF2. Other residues, or fragments that don't reach bare C, can still shut the face, so that is no sign of stability either. Near or below the simulated amounts of N*, DFT's layers rebuild the face or react, so their saturation is unsure, and a real face may go on reacting."}, {"member": "θ-CuAl₂(101)", "note": "With shared crowding, 698 K. Any metal from the precursor by itself grows at this compound face's rates, though it would soon cover the face, so such growth may be false. As the precursor lands, a ligand already lets go of much of its hold on the metal, so its binding includes that, and its first barriers aren't those of the whole molecule. Whether a search finds such a form is partly chance, and can make similar precursors' binding differ by over 2 eV. The precursor's carbon has no sink in the model's main runs, so any that stays shuts the face, and limits the growth by assumption. A lack of deposition by the precursor alone, or a window's upper end, is therefore no sign that it's stable. In the other limit, if its carbon can also become graphite with no barrier, which may be too easy, the precursor alone first goes on depositing at 400 °C in rev-vdW-DF2. Only bare C atoms and chains become graphite, so any other fragments can jam the face, and delay that by over 100 K. Near or below the simulated amounts of Cu*, iPr-amd*, C* and N*, DFT's layers rebuild the face or react, so their saturation is unsure, and a real face may go on reacting.", "rev-vdW-DF2": 673.0, "r²SCAN+rVV10": 498.0, "optB88-vdW": 723.0, "RPBE": 523.0}], "agreement": {"margin": 25.0, "all methods but RPBE": {"on_each_member's_sign": {"agree": 2, "disagree": 0}, "on_each_pair's_order": {"agree": 1, "disagree": 0}}, "all methods": {"on_each_member's_sign": {"agree": 2, "disagree": 0}, "on_each_pair's_order": {"agree": 1, "disagree": 0}}, "r²SCAN+rVV10 against rev-vdW-DF2": {"on_each_member's_sign": {"agree": 2, "disagree": 0}, "on_each_pair's_order": {"agree": 1, "disagree": 0}, "mean_difference": -75.0, "mean_absolute_difference_as_percent_of_the_mean_size": 13.6, "mean_absolute_difference_in_changes_between_members_as_percent_of_their_mean_size": 160.0}, "optB88-vdW against rev-vdW-DF2": {"on_each_member's_sign": {"agree": 2, "disagree": 0}, "on_each_pair's_order": {"agree": 1, "disagree": 0}, "mean_difference": 12.5, "mean_absolute_difference_as_percent_of_the_mean_size": 5.1, "mean_absolute_difference_in_changes_between_members_as_percent_of_their_mean_size": 60.0}, "RPBE against rev-vdW-DF2": {"on_each_member's_sign": {"agree": 2, "disagree": 0}, "on_each_pair's_order": {"agree": 1, "disagree": 0}, "mean_difference": -112.0, "mean_absolute_difference_as_percent_of_the_mean_size": 15.3, "mean_absolute_difference_in_changes_between_members_as_percent_of_their_mean_size": 60.0}}}, {"quantity": "the width of the film's window of self-limited growth up to 400 °C, in K (25 for each temperature in it)", "methods_and_checks": ["Our own mean-field simulations of thermal ALD on one face of the film, every 25 °C from 50 to 650 °C, with rate constants from plane-wave DFT: rev-vdW-DF2's structures and vibrations, and each functional's single points. Doses are 10 Pa of the precursor for 2 s and 100 Pa of each co-reactant for 10 s. optB88-vdW is close kin to rev-vdW-DF2, and RPBE has no dispersion, which can give a molecule a false barrier to landing. The model has only the film's own surface and buries free carbon only where a quantity says so, so it can miss the decomposition that ends a real window. It assumes that by-products never return, so that an uphill cycle can run, that a dose of Si or B limits itself, and that just one layer of a compound film can react in a cycle, and mixes freely. It also assumes that H and a co-reactant's own species don't crowd the precursor's, though in DFT's layers they do. Many windows rest on that, so a note gives rev-vdW-DF2's value with shared crowding where it differs. Each cycle has its own list of steps, whose choice can change a carbon-bearing precursor's growth hundreds of times, and decide whether there is any. A full layer can jam, since a step's products need their whole size in it, which can give a false lack of growth. Growth can be very sensitive to those sizes: making one residue 7% smaller cut one cycle's a hundredfold, and giving fragments that differ only in H their own sizes, in place of one, moved some onsets by over 200 K, in several functionals alike. Growth counts as the film's where it's near its composition, the precursor doesn't go on depositing with its residues, and no one foreign solid stays favoured, with over one atom a nm² of its foreign elements on the face, through all the doses (in unlimited growth, the precursor's) of the last cycle, or of most of the last ones where they swing. One usually is after some dose, so a real film may be impure. Growth doesn't count as self-limited where a longer dose of the precursor, or of a co-reactant with Al or Zn, was found to raise the deposit steeply, to several layers. All four functionals put every checked deposition from a halide, a carbonyl or RuO4 too far uphill, by about half of its enthalpy's mean size, so a lack of growth, or etching, may be false even where they agree. This model missed our pass mark against published processes (70% of each outcome right, and temperatures within 50 K, better than guessing their median and 75% in order). So did an earlier version, whose cases guided its changes. It ran at its own doses, on flat faces, and is fitted to no case, but wasn't built blind to any. Growth counted, self-limited or not, at any temperature that the paper tried, unless one foreign solid stayed favoured. The figures are rev-vdW-DF2's. Its new cases are too few for a pass. Of 6 processes that grew the metal, it grew it in 3, but all of those are just old cases with one more dose. In 6 that grew an oxide or a nitride, it grew no metal, but nothing else either. For 7 precursors, its temperatures of decomposition were a mean 219 K from the published ones (42% of the absolute temperature; +162 K with its sign), or 120 K (23%; +40 K) if their carbon can become graphite, against 85 K for guessing their median. Many of the published ones are only upper bounds, and one is disputed. On the old cases, which are no test of the changes, it grew the metal in 19 of the 24 that did (RPBE in 4, and rev-vdW-DF2 in 2 if every adsorbate crowds every other), and wrongly in 3 of the 11 that didn't. It was off by 78 K (16%; +58 K) in 18 lowest reported temperatures of growth, against 47 K for guessing, and by 267 K (50%; +255 K) in 8 of decomposition, or 126 K (24%; +37 K) with graphite, against 86 K. Temperatures outside 50 to 650 °C count as those ends, and without graphite 9 of the 15 precursors didn't decompose below 650 °C. Most of the processes that grew the metal burn the ligands of Ru, Rh or Ir, and none confirms the model's growth from a chloride, or of a silicide or an aluminide. The model also missed our pass mark on published processes for Co, Cu, Ni, Pt, W and four nitrides, with no silicide or aluminide among them. They were listed beforehand, but the model was then changed after runs on closely related cycles, and a few weren't calculated. In rev-vdW-DF2 it grew the metal in 13 of 15 that did (7 if every adsorbate crowds every other, and 4 in RPBE), though two of those were only a Cu precursor's own decomposition. The count stayed at 13 until more of nitrogen's steps were added, which made it 14, but that came after these results had been seen, so the gain is no test. It grew the metal in just 2 of 12 more that had been set aside as poorer tests. It grew a conducting nitride in 2 of 10 that did, and only from 450 °C. Of 28 that gave an oxide, another nitride or nothing, it wrongly grew the conductor in 11 (4 with that crowding), and nothing in 14. With O₂ or O₃ as the only co-reactant, all 12 processes of Co, Cu, Ni and W really gave oxides, but it gave the metal in 7. It was off by a mean 122 K (23% of the absolute temperature; +89 K with its sign) in 11 lowest reported temperatures of growth, most of all on the nitrides, against 79 K for guessing their median. In 11 temperatures of decomposition, many only bounds and none on Cu or Ni, it was off by 264 K (51%; +264 K), or 135 K (26%; +84 K) with graphite, against 66 K. Those figures count as 650 °C the 2 that didn't grow below that, and the 7 that didn't decompose (1 with graphite)."], "members": [{"member": "η₂-CuAl(001)", "note": "Any metal from the precursor by itself grows at this compound face's rates, though it would soon cover the face, so such growth may be false. As the precursor lands, a ligand already lets go of much of its hold on the metal, so its binding includes that, and its first barriers aren't those of the whole molecule. Whether a search finds such a form is partly chance, and can make similar precursors' binding differ by over 2 eV. The precursor's carbon has no sink in the model's main runs, so any that stays shuts the face, and limits the growth by assumption. A lack of deposition by the precursor alone, or a window's upper end, is therefore no sign that it's stable. In the other limit, if its carbon can also become graphite with no barrier, which may be too easy, the precursor alone first goes on depositing at 525 °C in rev-vdW-DF2. Only bare C atoms and chains become graphite, so any other fragments can jam the face, and delay that by over 100 K. At 300 to 325 °C in optB88-vdW the cycles don't settle, but swing, and their mean is given. Such swings need the model's uniform layer, and may not be real.", "rev-vdW-DF2": 0.0, "r²SCAN+rVV10": 0.0, "optB88-vdW": 0.0, "RPBE": 0.0}, {"member": "θ-CuAl₂(001)", "note": "As the precursor lands, a ligand already lets go of much of its hold on the metal, so its binding includes that, and its first barriers aren't those of the whole molecule. Whether a search finds such a form is partly chance, and can make similar precursors' binding differ by over 2 eV. The precursor's carbon has no sink in the model's main runs, so any that stays shuts the face, and limits the growth by assumption. A lack of deposition by the precursor alone, or a window's upper end, is therefore no sign that it's stable. In the other limit, if its carbon can also become graphite with no barrier, which may be too easy, the precursor alone still stops up to 650 °C in rev-vdW-DF2. Other residues, or fragments that don't reach bare C, can still shut the face, so that is no sign of stability either. At 275 °C in optB88-vdW the cycles don't settle, but swing, and their mean is given. Such swings need the model's uniform layer, and may not be real. Near or below the simulated amounts of N*, DFT's layers rebuild the face or react, so their saturation is unsure, and a real face may go on reacting.", "rev-vdW-DF2": 0.0, "r²SCAN+rVV10": 0.0, "optB88-vdW": 0.0, "RPBE": 0.0}, {"member": "θ-CuAl₂(101)", "note": "Any metal from the precursor by itself grows at this compound face's rates, though it would soon cover the face, so such growth may be false. As the precursor lands, a ligand already lets go of much of its hold on the metal, so its binding includes that, and its first barriers aren't those of the whole molecule. Whether a search finds such a form is partly chance, and can make similar precursors' binding differ by over 2 eV. The precursor's carbon has no sink in the model's main runs, so any that stays shuts the face, and limits the growth by assumption. A lack of deposition by the precursor alone, or a window's upper end, is therefore no sign that it's stable. In the other limit, if its carbon can also become graphite with no barrier, which may be too easy, the precursor alone first goes on depositing at 400 °C in rev-vdW-DF2. Only bare C atoms and chains become graphite, so any other fragments can jam the face, and delay that by over 100 K. At 325 to 375 °C in rev-vdW-DF2; 350 °C in optB88-vdW the cycles don't settle, but swing, and their mean is given. Such swings need the model's uniform layer, and may not be real. In rev-vdW-DF2 at 325 to 400 °C a dose converts or removes nearly all of the main solid in the one layer within reach, so with a deeper reach it might go on. Near or below the simulated amounts of Cu*, iPr-amd*, C* and N*, DFT's layers rebuild the face or react, so their saturation is unsure, and a real face may go on reacting.", "rev-vdW-DF2": 0.0, "r²SCAN+rVV10": 0.0, "optB88-vdW": 0.0, "RPBE": 0.0}], "agreement": {"margin": 25.0, "all methods but RPBE": {"on_each_member's_sign": {"agree": 0, "disagree": 0, "too_close_to_tell": 3}, "on_each_pair's_order": {"agree": 0, "disagree": 0, "too_close_to_tell": 3}}, "all methods": {"on_each_member's_sign": {"agree": 0, "disagree": 0, "too_close_to_tell": 3}, "on_each_pair's_order": {"agree": 0, "disagree": 0, "too_close_to_tell": 3}}, "r²SCAN+rVV10 against rev-vdW-DF2": {"on_each_member's_sign": {"agree": 0, "disagree": 0, "too_close_to_tell": 3}, "on_each_pair's_order": {"agree": 0, "disagree": 0, "too_close_to_tell": 3}, "mean_difference": 0.0, "mean_absolute_difference_as_percent_of_the_mean_size": null, "mean_absolute_difference_in_changes_between_members_as_percent_of_their_mean_size": null}, "optB88-vdW against rev-vdW-DF2": {"on_each_member's_sign": {"agree": 0, "disagree": 0, "too_close_to_tell": 3}, "on_each_pair's_order": {"agree": 0, "disagree": 0, "too_close_to_tell": 3}, "mean_difference": 0.0, "mean_absolute_difference_as_percent_of_the_mean_size": null, "mean_absolute_difference_in_changes_between_members_as_percent_of_their_mean_size": null}, "RPBE against rev-vdW-DF2": {"on_each_member's_sign": {"agree": 0, "disagree": 0, "too_close_to_tell": 3}, "on_each_pair's_order": {"agree": 0, "disagree": 0, "too_close_to_tell": 3}, "mean_difference": 0.0, "mean_absolute_difference_as_percent_of_the_mean_size": null, "mean_absolute_difference_in_changes_between_members_as_percent_of_their_mean_size": null}}}]}